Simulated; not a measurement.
{"series": "Adsorption of the hydrogen halides on α-cristobalite SiO₂(101) with 4.9 OCH₃ per nm², beyond DFT", "what_changes": "the halogen", "about": "These values are gathered from the members' own records, and the series may have further members that aren't given here. A pair of members is compared in the methods that have both. The methods disagree on it if two put it in opposite orders, each by more than any stated margin, and it's otherwise too close to tell if one is within that margin. Signs are counted likewise. A percentage is null where the mean size is within the margin. Agreement between methods doesn't show that they're right.", "quantities": [{"quantity": "adsorption energy, in eV", "methods_and_checks": ["Plane-wave PAW DFT, with one adsorbate in a periodic slab's cell. A learned potential proposed the poses, r²SCAN+rVV10 relaxed the best, and the other functionals took its lowest structure, which they relaxed again on metals and left as it was elsewhere, so another form may be lower in them. Each value is for the lowest structure found in which the adsorbate stays whole, counted from the clean slab and the free adsorbate, and is negative for binding. A member that reacted in every start, or in effect in its lowest structure, is missing. Reactions weren't searched for and no barrier was calculated, so a member with no remark on a lower product may be only metastable too. Members can also differ in their cell, as each one's coverage shows, and unlike surfaces in their slab's thickness and in how fully they're ended. The methods beyond DFT are single points on r²SCAN+rVV10's structures. The RPA takes the whole slab and PBEsol's orbitals, and rSE adds renormalised single excitations. A CCSD(T)-corrected value is RPA+rSE's on the slab, or failing that r²SCAN+rVV10's, plus CCSD(T)'s difference from it on a capped cluster."], "members": [{"member": "HF", "note": "0.6 per nm²; hydrogen-bonded; in r²SCAN+rVV10 its class is unchecked against measurements; in CCSD(T) its class is unchecked against measurements", "CCSD(T)-corrected": -0.5, "RPA+rSE": -0.54, "RPA": -0.43, "r²SCAN+rVV10": -0.56, "rev-vdW-DF2": -0.48, "RPBE-D3": -0.44, "HSE06-D3": -0.48, "ωB97M-V": -0.5}, {"member": "HCl", "note": "0.6 per nm²; hydrogen-bonded; in r²SCAN+rVV10 its class is unchecked against measurements; in CCSD(T) its class is unchecked against measurements", "CCSD(T)-corrected": -0.32, "RPA+rSE": -0.34, "RPA": -0.25, "r²SCAN+rVV10": -0.38, "rev-vdW-DF2": -0.34, "RPBE-D3": -0.34, "HSE06-D3": -0.36, "ωB97M-V": -0.32}], "agreement": {"margin": 0.05, "all methods": {"on_each_member's_sign": {"agree": 2, "disagree": 0}, "on_each_pair's_order": {"agree": 1, "disagree": 0}}, "RPA+rSE against CCSD(T)-corrected": {"on_each_member's_sign": {"agree": 2, "disagree": 0}, "on_each_pair's_order": {"agree": 1, "disagree": 0}, "mean_difference": -0.03, "mean_absolute_difference_as_percent_of_the_mean_size": 7.3, "mean_absolute_difference_in_changes_between_members_as_percent_of_their_mean_size": 11.1}, "RPA against CCSD(T)-corrected": {"on_each_member's_sign": {"agree": 2, "disagree": 0}, "on_each_pair's_order": {"agree": 1, "disagree": 0}, "mean_difference": 0.07, "mean_absolute_difference_as_percent_of_the_mean_size": 17.1, "mean_absolute_difference_in_changes_between_members_as_percent_of_their_mean_size": 0.0}, "r²SCAN+rVV10 against CCSD(T)-corrected": {"on_each_member's_sign": {"agree": 2, "disagree": 0}, "on_each_pair's_order": {"agree": 1, "disagree": 0}, "mean_difference": -0.06, "mean_absolute_difference_as_percent_of_the_mean_size": 14.6, "mean_absolute_difference_in_changes_between_members_as_percent_of_their_mean_size": 0.0}, "rev-vdW-DF2 against CCSD(T)-corrected": {"on_each_member's_sign": {"agree": 2, "disagree": 0}, "on_each_pair's_order": {"agree": 1, "disagree": 0}, "mean_difference": 0.0, "mean_absolute_difference_as_percent_of_the_mean_size": 4.9, "mean_absolute_difference_in_changes_between_members_as_percent_of_their_mean_size": 22.2}, "RPBE-D3 against CCSD(T)-corrected": {"on_each_member's_sign": {"agree": 2, "disagree": 0}, "on_each_pair's_order": {"agree": 1, "disagree": 0}, "mean_difference": 0.02, "mean_absolute_difference_as_percent_of_the_mean_size": 9.8, "mean_absolute_difference_in_changes_between_members_as_percent_of_their_mean_size": 44.4}, "HSE06-D3 against CCSD(T)-corrected": {"on_each_member's_sign": {"agree": 2, "disagree": 0}, "on_each_pair's_order": {"agree": 1, "disagree": 0}, "mean_difference": -0.01, "mean_absolute_difference_as_percent_of_the_mean_size": 7.3, "mean_absolute_difference_in_changes_between_members_as_percent_of_their_mean_size": 33.3}, "ωB97M-V against CCSD(T)-corrected": {"on_each_member's_sign": {"agree": 2, "disagree": 0}, "on_each_pair's_order": {"agree": 1, "disagree": 0}, "mean_difference": 0.0, "mean_absolute_difference_as_percent_of_the_mean_size": 0.0, "mean_absolute_difference_in_changes_between_members_as_percent_of_their_mean_size": 0.0}}}]}